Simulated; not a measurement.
{"material": "Cmc2₁ Rb₂Se₃(010) on P4mm PbTiO₃(100)", "family": "junctions of semiconductors and insulators", "design": {"substrate": "PbTiO3", "film": "Rb2Se3", "fit": 1}, "method": "One abrupt interface between two stoichiometric slabs in vacuum, at 0 K, with the film strained to the substrate. Indices are on the axes of each space group's standard setting. Each crystal was relaxed beforehand in r²SCAN+rVV10 in VASP. The learned potential PET-MAD ranked its faces and endings, and with D3 chose the arrangement, and but for magnetic metals and some other magnets set the film's thinning and inner displacements and each slab's far face, which DFT holds as they are. r²SCAN+rVV10 in our DFT code (PAW, 480 eV, dipole correction) relaxed up to 6 Å on each side of the interface, and the same atoms of each slab alone, for up to three pairs of endings. The values are those of the pair with the highest work of separation less the cost of its two cuts, which is the potential's less what the bare slabs gain in DFT. Band edges are those of the unstrained bulk crystals in HSE06, plus any spin–orbit shift from r²SCAN in VASP, lined up by the atoms' potentials in each slab's middle, and followed to the interface along any field there.", "check_against_measurements": {"summary": "The valence offsets were compared with published measurements on 103 pairs, whatever face was measured, and the conduction offsets on 40, many of them derived from measured gaps. They were 0.91 and 0.93 eV off (root mean square). Half of the valence offsets were within 0.38 eV, but 19 missed by over 1 eV, and the worst by 3.9 eV. Sorted afterwards, those with a face that is said to be made neutral by a partly filled plane, or with a warning of a field, did no better than predicting no change, and those with a gap of over 6 eV were about 1.2 eV off. The work and the dipole are unchecked. About a fifth of the library was added after this comparison: most of its magnets, ordered alloys and semimetals, every crystal of over 24 atoms, and those with Pr, Nd or a noble gas.", "properties": {"valence offset": {"bar": "missed, with a mean error in a change of 0.92 eV, against a bar of 0.35 and 1.76 for predicting no change", "least_change_taken_as_resolved": "0.95 eV"}, "conduction offset": {"bar": "missed, with a mean error in a change of 0.70 eV, against a bar of 0.35 and 1.42 for predicting no change", "least_change_taken_as_resolved": "0.95 eV"}}}, "warnings": ["Nothing tests how far the two crystals would react in time, or whether this interface could be grown. Other faces, endings or oxygen contents can give very different values."], "substrate": {"formula": "PbTiO3", "space_group": "P4mm", "lattice_lengths_A": [3.895, 3.895, 4.133], "face": "(100)", "cells_in_the_ending": 1, "outer_planes_before_relaxing": "TiO₂, PbO at 1.9 Å", "on_the_relaxed_bare_face": "each element's outermost atom lies at a depth of 0.0 Å for O, 0.2 Å for Ti and 1.7 Å for Pb", "hse06_gap_eV": 2.86, "r2scan_rvv10_gap_without_spin_orbit_coupling_eV": 2.0, "spin_orbit_coupling_included": true, "bare_ionisation_energy_eV": 6.21, "bare_electron_affinity_eV": 3.35}, "film": {"formula": "Rb2Se3", "space_group": "Cmc2_1", "lattice_lengths_A": [7.808, 10.818, 7.88], "face": "(010)", "cells_in_the_ending": 1, "outer_planes_before_relaxing": "Rb₂, Se₂ at 0.9 Å, Se at 1.5 Å, Se at 2.3 Å", "on_the_relaxed_bare_face": "each element's outermost atom lies at a depth of 0.0 Å for Rb and 0.7 Å for Se", "note": "The lattice lengths are the unstrained crystal's, and the bare levels the strained film's.", "hse06_gap_eV": 1.54, "r2scan_rvv10_gap_without_spin_orbit_coupling_eV": 0.94, "spin_orbit_coupling_included": true, "bare_ionisation_energy_eV": 3.66, "bare_electron_affinity_eV": 2.12}, "fit": "1 cell of Rb₂Se₃(010) on 4 of PbTiO₃(100), with [100] along [010], in 64.4 Å² and 150 atoms; the film is strained by +4.9% and −0.2% in the plane and −1.1% along its normal", "values": {"valence_offset_eV": 0.87, "conduction_offset_eV": -0.44, "work_of_separation_J_per_m2": 0.79, "shortest_distance_across_A": 2.73, "interface_dipole_eV": -1.67, "alignment": "straddling (type I), with the lower conduction edge in Rb₂Se₃ and the higher valence edge in Rb₂Se₃"}, "standard_errors": {}, "definitions": {"valence_offset_eV": "The film's valence edge less the substrate's.", "conduction_offset_eV": "The film's conduction edge less the substrate's.", "work_of_separation_J_per_m2": "The energy to part the interface into two relaxed slabs, with the film still strained.", "shortest_distance_across_A": "The shortest distance between an atom of the substrate and one of the film.", "interface_dipole_eV": "How far joining raises the film's levels against the substrate's, from where a common vacuum level puts them."}, "search": ["the learned potential PET-MAD, with D3's dispersion, relaxed 32 placings of 2 pairs of endings, and has a work of separation of 0.80 J/m² for this one", "PbTiO₃ ends, before relaxing and in one cell of its face, in TiO₂, PbO at 1.9 Å", "Rb₂Se₃ ends, before relaxing and in one cell of its face, in Rb₂, Se₂ at 0.9 Å, Se at 1.5 Å, Se at 2.3 Å"], "other_endings": ["in the same DFT with PbTiO₃ ending in PbO, TiO₂ at 1.9 Å, which ranks 0.34 J/m² behind: valence offset +0.21 eV, conduction offset −1.10 eV, dipole −1.30 eV and work of separation 0.46 J/m², with a bare ionisation energy of 5.18 eV for PbTiO₃ and Rb–O nearest across (its joined cell's furthest atom, of Pb, moved 0.36 Å)"], "bonding": "shortest distance across 2.73 Å (Rb–O, the film's atom first); contacts within 1.17 times their covalent radii and 0.7 Å of both atoms' shortest: Rb–O 9.3 per nm² at 2.73–2.96 Å, Se–Ti 3.1 per nm² at 2.76 Å, Rb–Ti 3.1 per nm² at 3.45–3.46 Å", "structure": {"cell_A": [[7.791, 0.0, 0.0], [0.0, 8.266, 0.0], [0.0, 0.0, 57.6]], "symbols": "Pb O Ti O O Pb O Ti O O Pb O Ti O O Pb O Ti O O Pb O Ti O O Pb O Ti O O Pb O Ti O O Pb O Ti O O Pb O Ti O O Pb O Ti O O Pb O Ti O O Pb O Ti O O Pb O Ti O O Pb O Ti O O Pb O Ti O O Pb O Ti O O Pb O Ti O O Pb O Ti O O Pb O Ti O O Pb O Ti O O Rb Rb Se Se Se Se Se Se Rb Rb Rb Rb Se Se Se Se Se Se Rb Rb Rb Rb Se Se Se Se Se Se Rb Rb Rb Rb Se Se Se Se Se Se Rb Rb Rb Rb Se Se Se Se Se Se Rb Rb", "substrate_atoms": 100, "positions_from_the_learned_potential_A": [[0.01, 8.09, 6.66], [1.95, 2.58, 6.65], [1.95, 2.21, 8.5], [1.94, 0.44, 8.51], [7.79, 2.58, 8.53], [0.01, 8.25, 10.52], [1.94, 2.56, 10.5], [1.95, 2.23, 12.43], [1.95, 0.44, 12.43], [0.0, 2.54, 12.43], [0.0, 0.02, 14.38], [1.95, 2.54, 14.38], [1.95, 2.23, 16.33], [1.95, 0.44, 16.33], [0.0, 2.54, 16.33], [0.0, 0.02, 18.28], [1.95, 2.54, 18.28], [1.95, 2.17, 20.16], [1.95, 0.42, 20.2], [0.0, 2.56, 20.19], [0.01, 0.04, 22.64], [1.96, 2.58, 22.08], [1.97, 2.37, 23.87], [1.99, 0.58, 24.1], [7.79, 2.49, 24.06], [0.01, 3.96, 6.66], [1.95, 6.71, 6.65], [1.95, 6.35, 8.5], [1.94, 4.57, 8.51], [7.79, 6.71, 8.53], [0.01, 4.12, 10.52], [1.94, 6.69, 10.5], [1.95, 6.36, 12.43], [1.95, 4.58, 12.43], [0.0, 6.68, 12.43], [0.0, 4.15, 14.38], [1.95, 6.68, 14.38], [1.95, 6.36, 16.33], [1.95, 4.58, 16.33], [0.0, 6.68, 16.33], [0.0, 4.15, 18.28], [1.95, 6.68, 18.28], [1.94, 6.44, 20.26], [1.94, 4.64, 20.25], [7.79, 6.66, 20.23], [0.01, 4.29, 22.02], [1.93, 6.57, 22.27], [1.96, 6.21, 24.18], [1.91, 4.46, 24.21], [0.0, 6.58, 24.26], [3.9, 8.09, 6.66], [5.84, 2.58, 6.65], [5.85, 2.21, 8.5], [5.84, 0.44, 8.51], [3.89, 2.58, 8.53], [3.9, 8.25, 10.52], [5.84, 2.56, 10.5], [5.84, 2.23, 12.43], [5.84, 0.44, 12.43], [3.9, 2.54, 12.43], [3.9, 0.02, 14.38], [5.84, 2.54, 14.38], [5.84, 2.23, 16.33], [5.84, 0.44, 16.33], [3.9, 2.54, 16.33], [3.9, 0.02, 18.28], [5.84, 2.54, 18.28], [5.84, 2.17, 20.16], [5.84, 0.42, 20.2], [3.9, 2.56, 20.18], [3.9, 8.26, 22.49], [5.83, 2.58, 22.08], [5.84, 2.37, 23.87], [5.8, 0.58, 24.1], [3.9, 2.56, 24.1], [3.9, 3.96, 6.66], [5.84, 6.71, 6.65], [5.85, 6.35, 8.5], [5.84, 4.57, 8.51], [3.89, 6.71, 8.53], [3.9, 4.12, 10.52], [5.84, 6.69, 10.5], [5.84, 6.36, 12.43], [5.84, 4.58, 12.43], [3.9, 6.68, 12.43], [3.9, 4.15, 14.38], [5.84, 6.68, 14.38], [5.84, 6.36, 16.33], [5.84, 4.58, 16.33], [3.9, 6.68, 16.33], [3.9, 4.15, 18.28], [5.84, 6.68, 18.28], [5.86, 6.44, 20.26], [5.84, 4.64, 20.25], [3.89, 6.67, 20.25], [3.9, 4.29, 22.02], [5.85, 6.57, 22.27], [5.84, 6.21, 24.18], [5.88, 4.46, 24.21], [3.9, 6.56, 24.19], [3.89, 8.04, 50.95], [7.79, 5.13, 50.9], [5.9, 2.39, 50.22], [1.89, 2.39, 50.22], [7.78, 1.02, 49.75], [3.89, 5.12, 48.97], [5.78, 6.5, 48.46], [2.0, 6.49, 48.46], [3.9, 1.35, 47.64], [0.0, 3.65, 47.42], [7.79, 7.81, 45.8], [3.89, 5.45, 45.58], [2.03, 2.35, 44.88], [5.76, 2.36, 44.88], [3.9, 0.97, 44.34], [7.79, 5.1, 43.57], [1.86, 6.49, 43.04], [5.92, 6.48, 43.03], [0.0, 1.32, 42.34], [3.9, 3.68, 42.11], [3.89, 7.81, 40.45], [7.79, 5.45, 40.23], [5.92, 2.35, 39.54], [1.86, 2.36, 39.53], [7.79, 0.97, 39.0], [3.9, 5.1, 38.23], [5.76, 6.49, 37.69], [2.03, 6.48, 37.68], [3.9, 1.32, 36.99], [0.0, 3.68, 36.77], [7.79, 7.81, 35.11], [3.89, 5.45, 34.89], [2.03, 2.35, 34.19], [5.76, 2.36, 34.19], [3.9, 0.97, 33.65], [7.79, 5.1, 32.88], [1.86, 6.49, 32.35], [5.92, 6.48, 32.34], [0.0, 1.32, 31.64], [3.9, 3.68, 31.42], [3.9, 7.83, 29.81], [0.0, 5.49, 29.56], [5.88, 2.33, 28.84], [1.9, 2.33, 28.85], [7.79, 1.0, 28.29], [3.89, 5.17, 27.44], [5.79, 6.51, 26.92], [1.99, 6.52, 26.92], [3.9, 0.9, 26.35], [0.0, 3.9, 26.41]], "relaxed_positions_A": [[0.01, 8.09, 6.66], [1.95, 2.58, 6.65], [1.95, 2.21, 8.5], [1.94, 0.44, 8.51], [7.79, 2.58, 8.53], [0.01, 8.25, 10.52], [1.94, 2.56, 10.5], [1.95, 2.23, 12.43], [1.95, 0.44, 12.43], [0.0, 2.54, 12.43], [0.0, 0.02, 14.38], [1.95, 2.54, 14.38], [1.95, 2.23, 16.33], [1.95, 0.44, 16.33], [0.0, 2.54, 16.33], [0.0, 0.02, 18.28], [1.95, 2.54, 18.28], [1.95, 2.18, 20.16], [1.95, 0.42, 20.21], [0.0, 2.55, 20.2], [0.0, 0.03, 22.59], [1.97, 2.58, 22.09], [1.97, 2.36, 23.88], [1.99, 0.58, 24.1], [7.79, 2.5, 24.05], [0.01, 3.96, 6.66], [1.95, 6.71, 6.65], [1.95, 6.35, 8.5], [1.94, 4.57, 8.51], [7.79, 6.71, 8.53], [0.01, 4.12, 10.52], [1.94, 6.69, 10.5], [1.95, 6.36, 12.43], [1.95, 4.58, 12.43], [0.0, 6.68, 12.43], [0.0, 4.15, 14.38], [1.95, 6.68, 14.38], [1.95, 6.36, 16.33], [1.95, 4.58, 16.33], [0.0, 6.68, 16.33], [0.0, 4.15, 18.28], [1.95, 6.68, 18.28], [1.94, 6.42, 20.25], [1.95, 4.63, 20.24], [7.79, 6.66, 20.23], [0.0, 4.28, 22.07], [1.93, 6.59, 22.27], [1.96, 6.23, 24.18], [1.9, 4.48, 24.21], [-0.0, 6.6, 24.25], [3.9, 8.09, 6.66], [5.84, 2.58, 6.65], [5.85, 2.21, 8.5], [5.84, 0.44, 8.51], [3.89, 2.58, 8.53], [3.9, 8.25, 10.52], [5.84, 2.56, 10.5], [5.84, 2.23, 12.43], [5.84, 0.44, 12.43], [3.9, 2.54, 12.43], [3.9, 0.02, 14.38], [5.84, 2.54, 14.38], [5.84, 2.23, 16.33], [5.84, 0.44, 16.33], [3.9, 2.54, 16.33], [3.9, 0.02, 18.28], [5.84, 2.54, 18.28], [5.85, 2.18, 20.16], [5.84, 0.42, 20.21], [3.9, 2.56, 20.19], [3.9, 8.25, 22.45], [5.82, 2.58, 22.09], [5.83, 2.35, 23.88], [5.8, 0.58, 24.1], [3.89, 2.57, 24.11], [3.9, 3.96, 6.66], [5.84, 6.71, 6.65], [5.85, 6.35, 8.5], [5.84, 4.57, 8.51], [3.89, 6.71, 8.53], [3.9, 4.12, 10.52], [5.84, 6.69, 10.5], [5.84, 6.36, 12.43], [5.84, 4.58, 12.43], [3.9, 6.68, 12.43], [3.9, 4.15, 14.38], [5.84, 6.68, 14.38], [5.84, 6.36, 16.33], [5.84, 4.58, 16.33], [3.9, 6.68, 16.33], [3.9, 4.15, 18.28], [5.84, 6.68, 18.28], [5.86, 6.42, 20.25], [5.84, 4.63, 20.24], [3.89, 6.66, 20.26], [3.9, 4.29, 22.05], [5.85, 6.59, 22.27], [5.84, 6.23, 24.18], [5.89, 4.48, 24.21], [3.89, 6.57, 24.18], [3.89, 8.04, 50.95], [7.79, 5.13, 50.9], [5.89, 2.39, 50.22], [1.88, 2.4, 50.22], [7.78, 1.02, 49.75], [3.89, 5.12, 48.97], [5.78, 6.5, 48.47], [1.99, 6.49, 48.46], [3.9, 1.36, 47.64], [-0.0, 3.65, 47.42], [7.79, 7.82, 45.8], [3.89, 5.45, 45.58], [2.03, 2.35, 44.89], [5.76, 2.36, 44.88], [3.89, 0.97, 44.34], [7.79, 5.1, 43.58], [1.86, 6.49, 43.04], [5.92, 6.48, 43.03], [-0.0, 1.32, 42.34], [3.89, 3.68, 42.11], [3.89, 7.82, 40.45], [7.79, 5.45, 40.24], [5.92, 2.35, 39.54], [1.86, 2.36, 39.54], [7.79, 0.97, 39.0], [3.89, 5.1, 38.23], [5.76, 6.49, 37.69], [2.03, 6.48, 37.68], [3.89, 1.32, 36.99], [-0.0, 3.68, 36.77], [7.79, 7.82, 35.11], [3.89, 5.45, 34.89], [2.03, 2.35, 34.19], [5.76, 2.36, 34.19], [3.89, 0.97, 33.65], [7.79, 5.1, 32.88], [1.86, 6.49, 32.35], [5.92, 6.48, 32.34], [-0.0, 1.32, 31.65], [3.89, 3.68, 31.42], [3.89, 7.81, 29.79], [0.0, 5.46, 29.56], [5.89, 2.34, 28.88], [1.9, 2.34, 28.88], [7.79, 1.01, 28.31], [3.89, 5.16, 27.43], [5.79, 6.52, 26.92], [2.0, 6.52, 26.92], [3.9, 0.9, 26.35], [0.0, 3.89, 26.4]], "largest_force_eV_per_A": 0.044}, "run_times": ["structure search with the learned potential PET-MAD and D3 (150 atoms): 458 s on 16 vCPUs (AMD EPYC).", "r²SCAN+rVV10 potentials and edges of a bulk crystal in our DFT code, 2 runs (5 to 10 atoms): 4 to 10 s each on 16 vCPUs (AMD EPYC).", "HSE06 band edges of a bulk crystal in our DFT code, 2 runs (5 to 10 atoms): 10 to 28 s each on 16 vCPUs (AMD EPYC).", "r²SCAN+rVV10 relaxation of a slab in our DFT code, 5 runs (50 to 150 atoms): 70 to 638 s each on 16 vCPUs (Intel Xeon).", "r²SCAN+rVV10 single point of a slab in our DFT code, 5 runs (50 to 150 atoms): 91 to 384 s each on 16 vCPUs (Intel Xeon)."]}